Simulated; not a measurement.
{"formula": "KDySiSe4", "space_group": "P2_1", "property": "Bader charges", "method": {"name": "r²SCAN+rVV10, with Bader's analysis of the density", "program": "our DFT code", "known_error": "In our tests on ten compounds of lanthanides with 4f in the core, our DFT code's charge on the lanthanide was 0.03 to 0.08 e higher than VASP's, and no other element's differed by more."}, "notes": ["A Bader charge is not an oxidation state: in a salt it's usually smaller, and in an alloy it also counts how the atoms share the space.", "Our own script averages the atoms' charges, and gives any maximum of the density on a bond between two like atoms of a non-metal or metalloid to those atoms.", "The remaining notes are on the crystal's structure and ground state.", "Dy is calculated as trivalent, with its 4f electrons held in the core, so their moment and levels are left out. Its PAW file is pslibrary's, regenerated with an added f projector that was set by agreement with VASP.", "The gap in r²SCAN+rVV10 is usually too narrow, but the 4f levels that are left out, above all Pr's and Tb's, can really lie inside a wide gap, and make the real one narrower still."], "structure": {"cell": {"a": 6.618, "b": 6.898, "c": 8.794, "beta": 108.01}, "sites": [["K", "2a", 0.2457, 0, 0.4385], ["Dy", "2a", 0.2687, 0.0113, 0.9483], ["Si", "2a", 0.2818, 0.4748, 0.1776], ["Se", "2a", 0.0735, 0.4177, 0.9239], ["Se", "2a", 0.0838, 0.4741, 0.3433], ["Se", "2a", 0.468, 0.7372, 0.7739], ["Se", "2a", 0.4868, 0.7457, 0.2092]], "relaxed_in": "r²SCAN+rVV10", "starting_structure": "a guess, made by putting other elements into another crystal's structure, and relaxing or resizing it with learned potentials"}, "values": {"mean_charges_e": {"K": 0.84, "Dy": 1.91, "Si": 2.27, "Se": -1.25}, "mean_basin_volumes_Å3": {"K": 22.0, "Dy": 16.7, "Si": 7.7, "Se": 36.1}}, "ground_state": {"method": "r²SCAN+rVV10", "program": "our DFT code", "energy_above_hull_meV_per_atom": 0, "magnetic_order_without_4f_moments": "none"}, "run_times": {"this_property": ["Our DFT code, r²SCAN+rVV10 single point with Bader charges (14 atoms, 96 k-points): 34 s on 16 vCPUs (Intel Xeon)."]}}